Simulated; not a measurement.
{"material": "P2₁/c Ca₃WO₆(10-1) on P31c Ge₃N₄(10-10)", "family": "junctions of semiconductors and insulators", "design": {"substrate": "Ge3N4", "film": "Ca3WO6", "fit": 1}, "method": "One abrupt interface between two stoichiometric slabs in vacuum, at 0 K, with the film strained to the substrate. Indices are on the axes of each space group's standard setting. Each crystal was relaxed beforehand in r²SCAN+rVV10 in VASP. The learned potential PET-MAD ranked its faces and endings, and with D3 chose the arrangement, and but for magnetic metals and some other magnets set the film's thinning and inner displacements and each slab's far face, which DFT holds as they are. r²SCAN+rVV10 in our DFT code (PAW, 480 eV, dipole correction) relaxed up to 6 Å on each side of the interface, and the same atoms of each slab alone, for up to three pairs of endings. The values are those of the pair with the highest work of separation less the cost of its two cuts, which is the potential's less what the bare slabs gain in DFT. Band edges are those of the unstrained bulk crystals in HSE06, plus any spin–orbit shift from r²SCAN in VASP, lined up by the atoms' potentials in each slab's middle, and followed to the interface along any field there.", "check_against_measurements": {"summary": "The valence offsets were compared with published measurements on 103 pairs, whatever face was measured, and the conduction offsets on 40, many of them derived from measured gaps. They were 0.91 and 0.93 eV off (root mean square). Half of the valence offsets were within 0.38 eV, but 19 missed by over 1 eV, and the worst by 3.9 eV. Sorted afterwards, those with a face that is said to be made neutral by a partly filled plane, or with a warning of a field, did no better than predicting no change, and those with a gap of over 6 eV were about 1.2 eV off. The work and the dipole are unchecked. About a fifth of the library was added after this comparison: most of its magnets, ordered alloys and semimetals, every crystal of over 24 atoms, and those with Pr, Nd or a noble gas.", "properties": {"valence offset": {"bar": "missed, with a mean error in a change of 0.92 eV, against a bar of 0.35 and 1.76 for predicting no change", "least_change_taken_as_resolved": "0.95 eV"}, "conduction offset": {"bar": "missed, with a mean error in a change of 0.70 eV, against a bar of 0.35 and 1.42 for predicting no change", "least_change_taken_as_resolved": "0.95 eV"}}}, "warnings": ["Only those faces of Ge₃N₄ that have small cells were tried, so it may have one of lower energy.", "Nothing tests how far the two crystals would react in time, or whether this interface could be grown. Other faces, endings or oxygen contents can give very different values."], "caution": "Some of these results are doubtful; see the notes after them.", "substrate": {"formula": "Ge3N4", "space_group": "P31c", "lattice_lengths_A": [8.207, 8.207, 5.936], "face": "(10-10)", "cells_in_the_ending": 1, "outer_planes_before_relaxing": "Ge, GeN at 0.7 Å, N₄ at 1.3 Å, Ge at 1.8 Å (the cut goes through a plane of Ge₂, and leaves it partly filled, with Ge)", "on_the_relaxed_bare_face": "each element's outermost atom lies at a depth of 0.0 Å for Ge and 0.1 Å for N", "hse06_gap_eV": 3.82, "r2scan_rvv10_gap_without_spin_orbit_coupling_eV": 2.77, "spin_orbit_coupling_included": true, "bare_ionisation_energy_eV": 6.61, "bare_electron_affinity_eV": 2.78}, "film": {"formula": "Ca3WO6", "space_group": "P2_1/c", "lattice_lengths_A": [5.518, 5.811, 9.664], "face": "(10-1)", "cells_in_the_ending": 1, "outer_planes_before_relaxing": "O, O₂ at 0.8 Å, Ca₃W at 1.6 Å, O₂ at 2.3 Å (the cut goes through a plane of O₂, and leaves it partly filled, with O)", "on_the_relaxed_bare_face": "each element's outermost atom lies at a depth of 0.0 Å for O, 1.3 Å for W and 1.5 Å for Ca", "note": "The lattice lengths are the unstrained crystal's, and the bare levels the strained film's.", "hse06_gap_eV": 4.62, "r2scan_rvv10_gap_without_spin_orbit_coupling_eV": 3.63, "spin_orbit_coupling_included": true, "bare_ionisation_energy_eV": 7.44, "bare_electron_affinity_eV": 2.82}, "fit": "1 cell of Ca₃WO₆(10-1) on 1 of Ge₃N₄(10-10), with [010] along [0001], in 48.7 Å² and 154 atoms; the film is strained by +3.0% and +2.1% in the plane and −1.9% along its normal", "values": {"valence_offset_eV": -2.18, "conduction_offset_eV": -1.38, "work_of_separation_J_per_m2": 2.12, "shortest_distance_across_A": 1.82, "interface_dipole_eV": -1.35, "alignment": "staggered (type II), with the lower conduction edge in Ca₃WO₆ and the higher valence edge in Ge₃N₄"}, "standard_errors": {}, "definitions": {"valence_offset_eV": "The film's valence edge less the substrate's.", "conduction_offset_eV": "The film's conduction edge less the substrate's.", "work_of_separation_J_per_m2": "The energy to part the interface into two relaxed slabs, with the film still strained.", "shortest_distance_across_A": "The shortest distance between an atom of the substrate and one of the film.", "interface_dipole_eV": "How far joining raises the film's levels against the substrate's, from where a common vacuum level puts them."}, "search": ["the learned potential PET-MAD, with D3's dispersion, relaxed 64 placings of 2 pairs of endings, and has a work of separation of 2.17 J/m² for this one", "Ge₃N₄ ends, before relaxing and in one cell of its face, in Ge, GeN at 0.7 Å, N₄ at 1.3 Å, Ge at 1.8 Å (the cut goes through a plane of Ge₂, and leaves it partly filled, with Ge)", "Ca₃WO₆ ends, before relaxing and in one cell of its face, in O, O₂ at 0.8 Å, Ca₃W at 1.6 Å, O₂ at 2.3 Å (the cut goes through a plane of O₂, and leaves it partly filled, with O)"], "other_endings": ["in the same DFT with Ca₃WO₆ ending in O₂, O at 0.5 Å, Ca₃W at 1.2 Å, O₂ at 2.0 Å, which ranks 0.08 J/m² behind: valence offset −1.55 eV, conduction offset −0.76 eV, dipole −1.04 eV and work of separation 2.08 J/m², with a bare ionisation energy of 7.12 eV for Ca₃WO₆ and O–Ge nearest across (its joined cell's furthest atom, of Ge, moved 1.08 Å; less sure, for states deep in a bare slab's gap)"], "bonding": "shortest distance across 1.82 Å (O–Ge, the film's atom first); contacts within 1.17 times their covalent radii and 0.7 Å of both atoms' shortest: O–Ge 6.2 per nm² at 1.82–1.84 Å, Ca–N 12.3 per nm² at 2.15–2.71 Å", "structure": {"cell_A": [[5.936, 0.0, 0.0], [0.0, 8.207, 0.0], [0.0, 0.0, 53.76]], "symbols": "Ge Ge N N N N N Ge Ge Ge Ge N N N N N N Ge Ge Ge Ge N N N N N Ge Ge Ge Ge N N N N N Ge Ge Ge Ge N N N N N N Ge Ge Ge Ge N N N N N Ge Ge Ge Ge N N N N N Ge Ge Ge Ge N N N N N N Ge Ge Ge Ge N N N N N Ge Ge O O O Ca Ca W Ca O O O O O O Ca Ca W Ca O O O O O O Ca Ca W Ca O O O O O O Ca Ca W Ca O O O O O O Ca Ca W Ca O O O O O O Ca Ca W Ca O O O O O O Ca Ca W Ca O O O", "substrate_atoms": 84, "positions_from_the_learned_potential_A": [[5.86, 0.8, 6.88], [2.75, 2.47, 7.57], [1.71, 1.06, 7.02], [4.51, 1.73, 7.51], [2.25, 4.08, 7.23], [0.11, 7.28, 7.46], [3.15, 6.63, 7.85], [1.81, 7.74, 8.12], [4.75, 6.83, 8.68], [4.68, 1.7, 9.42], [2.81, 4.95, 8.69], [4.6, 5.16, 9.4], [3.07, 2.53, 9.52], [1.7, 0.0, 9.89], [4.73, 8.18, 9.93], [0.21, 2.6, 9.93], [1.56, 5.28, 10.07], [5.91, 4.37, 10.41], [1.73, 1.73, 10.47], [1.75, 6.82, 11.05], [4.73, 7.85, 11.7], [0.26, 6.89, 12.12], [3.23, 6.92, 12.13], [5.56, 4.1, 12.23], [1.62, 1.78, 12.3], [4.58, 1.23, 12.62], [5.93, 2.44, 12.91], [5.93, 5.53, 13.33], [2.97, 1.42, 13.49], [2.97, 6.54, 13.92], [1.62, 5.33, 14.21], [4.58, 5.88, 14.53], [2.6, 8.21, 14.6], [0.26, 2.81, 14.7], [3.23, 2.78, 14.71], [1.76, 3.77, 15.17], [4.73, 2.71, 15.78], [4.73, 5.83, 16.36], [2.97, 0.25, 16.38], [4.58, 1.1, 16.65], [3.23, 6.72, 16.95], [1.77, 4.1, 16.97], [4.73, 4.1, 16.97], [0.26, 6.72, 16.98], [1.62, 1.1, 17.29], [5.93, 0.25, 17.55], [1.76, 5.83, 17.58], [1.76, 2.71, 18.16], [4.73, 3.77, 18.77], [0.26, 2.78, 19.22], [3.23, 2.81, 19.24], [5.56, 0.0, 19.34], [1.62, 5.88, 19.41], [4.58, 5.33, 19.73], [5.93, 6.54, 20.02], [5.93, 1.42, 20.44], [2.97, 5.53, 20.6], [2.97, 2.44, 21.03], [1.62, 1.23, 21.32], [4.58, 1.78, 21.63], [2.6, 4.1, 21.71], [0.26, 6.92, 21.8], [3.23, 6.89, 21.82], [1.76, 7.84, 22.27], [4.73, 6.9, 22.89], [4.76, 1.76, 23.45], [3.01, 4.41, 23.49], [4.63, 5.26, 23.66], [3.28, 2.65, 24.05], [1.79, 8.16, 24.07], [4.76, 0.05, 24.16], [0.34, 2.69, 23.8], [1.69, 5.27, 24.46], [0.07, 4.4, 24.49], [1.76, 1.73, 24.41], [1.79, 6.88, 25.48], [4.79, 7.86, 26.0], [0.34, 7.01, 26.65], [3.25, 7.04, 26.62], [5.35, 4.06, 26.11], [1.55, 1.78, 26.22], [4.68, 1.28, 27.06], [0.06, 2.62, 26.82], [2.98, 1.9, 27.27], [0.97, 3.02, 46.88], [3.76, 3.1, 46.25], [2.32, 5.31, 45.77], [5.46, 1.88, 45.38], [1.94, 7.48, 45.23], [2.11, 3.43, 45.59], [4.57, 5.21, 45.0], [1.81, 1.51, 44.92], [0.39, 3.83, 44.41], [5.84, 7.12, 44.46], [3.1, 3.69, 43.75], [3.33, 6.93, 43.58], [4.71, 1.13, 43.3], [1.7, 5.22, 42.84], [5.01, 3.39, 42.59], [5.0, 7.53, 42.73], [2.42, 1.54, 42.72], [5.34, 5.68, 42.18], [0.7, 8.07, 41.89], [1.02, 2.97, 41.53], [4.01, 7.86, 41.13], [3.68, 2.78, 40.9], [2.39, 5.19, 40.61], [5.4, 1.26, 40.11], [2.07, 7.48, 40.0], [2.07, 3.38, 40.0], [4.67, 5.5, 39.89], [1.74, 1.56, 39.39], [0.45, 3.97, 39.1], [0.13, 7.09, 38.86], [3.09, 3.78, 38.43], [3.42, 6.9, 38.19], [4.71, 1.1, 37.9], [1.7, 5.38, 37.4], [5.03, 3.39, 37.29], [5.03, 7.5, 37.29], [2.44, 1.41, 37.19], [5.36, 5.68, 36.68], [0.71, 8.1, 36.39], [1.04, 3.01, 36.16], [4.01, 7.9, 35.72], [3.68, 2.81, 35.49], [2.39, 5.23, 35.2], [5.4, 1.29, 34.69], [2.07, 7.51, 34.59], [2.07, 3.41, 34.59], [4.67, 5.53, 34.48], [1.74, 1.6, 33.97], [0.45, 4.01, 33.68], [0.13, 7.13, 33.45], [3.09, 3.91, 33.06], [3.35, 7.0, 32.75], [4.77, 1.06, 32.35], [1.64, 5.51, 32.16], [5.0, 3.38, 32.03], [5.0, 7.37, 31.8], [2.43, 1.04, 31.77], [5.31, 5.58, 31.42], [0.67, 7.89, 30.79], [1.01, 2.74, 30.93], [3.95, 7.77, 30.26], [3.61, 2.82, 30.35], [2.07, 5.18, 29.83], [5.36, 1.3, 29.61], [2.02, 7.32, 28.78], [2.06, 3.4, 29.56], [4.67, 5.36, 27.7], [2.19, 1.35, 28.81], [0.34, 3.23, 28.53], [3.02, 3.61, 27.86]], "relaxed_positions_A": [[5.86, 0.8, 6.88], [2.75, 2.47, 7.57], [1.71, 1.06, 7.02], [4.51, 1.73, 7.51], [2.25, 4.08, 7.23], [0.11, 7.28, 7.46], [3.15, 6.63, 7.85], [1.81, 7.74, 8.12], [4.75, 6.83, 8.68], [4.68, 1.7, 9.42], [2.81, 4.95, 8.69], [4.6, 5.16, 9.4], [3.07, 2.53, 9.52], [1.7, 0.0, 9.89], [4.73, 8.18, 9.93], [0.21, 2.6, 9.93], [1.56, 5.28, 10.07], [5.91, 4.37, 10.41], [1.73, 1.73, 10.47], [1.75, 6.82, 11.05], [4.73, 7.85, 11.7], [0.26, 6.89, 12.12], [3.23, 6.92, 12.13], [5.56, 4.1, 12.23], [1.62, 1.78, 12.3], [4.58, 1.23, 12.62], [5.93, 2.44, 12.91], [5.93, 5.53, 13.33], [2.97, 1.42, 13.49], [2.97, 6.54, 13.92], [1.62, 5.33, 14.21], [4.58, 5.88, 14.53], [2.6, 8.21, 14.6], [0.26, 2.81, 14.7], [3.23, 2.78, 14.71], [1.76, 3.77, 15.17], [4.73, 2.71, 15.78], [4.73, 5.83, 16.36], [2.97, 0.25, 16.38], [4.58, 1.1, 16.65], [3.23, 6.72, 16.95], [1.77, 4.1, 16.97], [4.73, 4.1, 16.97], [0.26, 6.72, 16.98], [1.62, 1.1, 17.29], [5.93, 0.25, 17.55], [1.76, 5.83, 17.58], [1.76, 2.71, 18.16], [4.73, 3.77, 18.77], [0.26, 2.78, 19.22], [3.23, 2.81, 19.24], [5.56, 0.0, 19.34], [1.62, 5.88, 19.41], [4.58, 5.33, 19.73], [5.93, 6.54, 20.02], [5.93, 1.42, 20.44], [2.97, 5.53, 20.6], [2.97, 2.44, 21.03], [1.62, 1.23, 21.32], [4.58, 1.78, 21.63], [2.6, 4.1, 21.71], [0.26, 6.92, 21.8], [3.23, 6.89, 21.82], [1.76, 7.84, 22.27], [4.73, 6.9, 22.89], [4.76, 1.77, 23.45], [3.01, 4.42, 23.49], [4.62, 5.28, 23.68], [3.28, 2.66, 24.05], [1.8, 8.17, 24.07], [4.78, 0.06, 24.16], [0.34, 2.7, 23.8], [1.69, 5.28, 24.47], [0.07, 4.41, 24.5], [1.76, 1.74, 24.41], [1.8, 6.88, 25.47], [4.8, 7.87, 26.0], [0.35, 7.0, 26.65], [3.26, 7.04, 26.62], [5.34, 4.07, 26.11], [1.55, 1.79, 26.23], [4.69, 1.28, 27.09], [0.05, 2.63, 26.83], [2.98, 1.88, 27.28], [0.98, 3.01, 46.9], [3.77, 3.09, 46.27], [2.33, 5.3, 45.79], [5.47, 1.87, 45.4], [1.94, 7.48, 45.25], [2.11, 3.43, 45.61], [4.58, 5.21, 45.02], [1.82, 1.51, 44.94], [0.4, 3.83, 44.43], [5.85, 7.12, 44.48], [3.1, 3.69, 43.77], [3.34, 6.93, 43.6], [4.71, 1.13, 43.32], [1.71, 5.22, 42.86], [5.01, 3.39, 42.6], [5.01, 7.53, 42.75], [2.43, 1.53, 42.74], [5.35, 5.68, 42.2], [0.71, 8.06, 41.91], [1.03, 2.97, 41.55], [4.02, 7.86, 41.15], [3.69, 2.77, 40.92], [2.4, 5.19, 40.63], [5.41, 1.25, 40.12], [2.08, 7.48, 40.02], [2.08, 3.37, 40.02], [4.68, 5.49, 39.91], [1.75, 1.56, 39.41], [0.46, 3.97, 39.12], [0.13, 7.09, 38.88], [3.1, 3.78, 38.45], [3.43, 6.9, 38.21], [4.72, 1.1, 37.92], [1.7, 5.37, 37.42], [5.04, 3.39, 37.31], [5.04, 7.49, 37.31], [2.44, 1.41, 37.2], [5.37, 5.68, 36.7], [0.72, 8.09, 36.41], [1.05, 3.0, 36.17], [4.02, 7.89, 35.74], [3.69, 2.81, 35.51], [2.4, 5.22, 35.21], [5.41, 1.29, 34.71], [2.08, 7.51, 34.61], [2.08, 3.41, 34.61], [4.68, 5.53, 34.5], [1.75, 1.59, 33.99], [0.46, 4.01, 33.7], [0.13, 7.12, 33.47], [3.1, 3.91, 33.09], [3.35, 6.99, 32.78], [4.77, 1.05, 32.4], [1.64, 5.5, 32.17], [5.01, 3.37, 32.03], [5.01, 7.37, 31.82], [2.44, 1.03, 31.77], [5.3, 5.58, 31.46], [0.67, 7.87, 30.81], [1.01, 2.72, 30.94], [3.96, 7.77, 30.28], [3.61, 2.78, 30.37], [2.09, 5.16, 29.87], [5.38, 1.29, 29.61], [2.02, 7.3, 28.76], [2.07, 3.38, 29.57], [4.7, 5.37, 27.7], [2.16, 1.34, 28.82], [0.35, 3.24, 28.54], [3.03, 3.59, 27.89]], "largest_force_eV_per_A": 0.013}, "notes_on_the_results": {"warnings": ["Alone, the slab of Ge₃N₄ has states deep in its gap, as a face that isn't fully reconstructed does. Its bare levels, the dipole and the work may therefore be far from a real surface's, and so may the line-up where the crystals hardly bond.", "In the slab of Ca₃WO₆, the elements' potentials have shifted from the bulk's by amounts that differ by 0.25 eV, and their mean places its edges.", "Ca₃WO₆'s bare levels, and so the dipole, are those of its partly filled plane, and may be far from a real surface's. So may the line-up, where the crystals hardly bond.", "The joined cell has rearranged, moving an atom of Ca in Ca₃WO₆ by 1.4 Å, and another search could end elsewhere."]}, "run_times": ["structure search with the learned potential PET-MAD and D3 (154 atoms): 614 s on 16 vCPUs (Intel Xeon).", "r²SCAN+rVV10 potentials and edges of a bulk crystal in our DFT code, 2 runs (20 to 28 atoms): 10 to 26 s each on 16 vCPUs (AMD EPYC, Intel Xeon).", "HSE06 band edges of a bulk crystal in our DFT code, 2 runs (20 to 28 atoms): 14 to 16 s each on 60 vCPUs (AMD EPYC, Intel Xeon).", "r²SCAN+rVV10 relaxation of a slab in our DFT code, 5 runs (70 to 154 atoms): 63 to 992 s each on 16 vCPUs (AMD EPYC, Intel Xeon).", "r²SCAN+rVV10 single point of a slab in our DFT code, 5 runs (70 to 154 atoms): 55 to 740 s each on 16 vCPUs (AMD EPYC, Intel Xeon)."]}